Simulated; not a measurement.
{"material": "I-42d CuBSe₂(110) on Ibam Ba₂ZnAs₂(110)", "family": "junctions of semiconductors and insulators", "design": {"substrate": "Ba2ZnAs2", "film": "CuBSe2", "fit": 1}, "method": "One abrupt interface between two stoichiometric slabs in vacuum, at 0 K, with the film strained to the substrate. Indices are on the axes of each space group's standard setting. Each crystal was relaxed beforehand in r²SCAN+rVV10 in VASP. The learned potential PET-MAD ranked its faces and endings, and with D3 chose the arrangement, and but for magnetic metals and some other magnets set the film's thinning and inner displacements and each slab's far face, which DFT holds as they are. r²SCAN+rVV10 in our DFT code (PAW, 480 eV, dipole correction) relaxed up to 6 Å on each side of the interface, and the same atoms of each slab alone, for up to three pairs of endings. The values are those of the pair with the highest work of separation less the cost of its two cuts, which is the potential's less what the bare slabs gain in DFT. Band edges are those of the unstrained bulk crystals in HSE06, plus any spin–orbit shift from r²SCAN in VASP, lined up by the atoms' potentials in each slab's middle, and followed to the interface along any field there.", "check_against_measurements": {"summary": "The valence offsets were compared with published measurements on 103 pairs, whatever face was measured, and the conduction offsets on 40, many of them derived from measured gaps. They were 0.91 and 0.93 eV off (root mean square). Half of the valence offsets were within 0.38 eV, but 19 missed by over 1 eV, and the worst by 3.9 eV. Sorted afterwards, those with a face that is said to be made neutral by a partly filled plane, or with a warning of a field, did no better than predicting no change, and those with a gap of over 6 eV were about 1.2 eV off. The work and the dipole are unchecked. About a fifth of the library was added after this comparison: most of its magnets, ordered alloys and semimetals, every crystal of over 24 atoms, and those with Pr, Nd or a noble gas.", "properties": {"valence offset": {"bar": "missed, with a mean error in a change of 0.92 eV, against a bar of 0.35 and 1.76 for predicting no change", "least_change_taken_as_resolved": "0.95 eV"}, "conduction offset": {"bar": "missed, with a mean error in a change of 0.70 eV, against a bar of 0.35 and 1.42 for predicting no change", "least_change_taken_as_resolved": "0.95 eV"}}}, "known_limit": "Our DFT code often warns that a k-mesh, which is shifted off Γ, lacks the crystal's symmetry. For 107 bulk crystals with that warning, the HSE06 gaps were within 0.1 eV of VASP's. Its effect on the slabs is untested.", "warnings": ["Nothing tests how far the two crystals would react in time, or whether this interface could be grown. Other faces, endings or oxygen contents can give very different values."], "caution": "Some of these results are doubtful; see the notes after them.", "substrate": {"formula": "Ba2ZnAs2", "space_group": "Ibam", "lattice_lengths_A": [6.881, 13.437, 6.543], "face": "(110)", "cells_in_the_ending": 1, "outer_planes_before_relaxing": "Ba, As at 0.8 Å, Ba at 1.7 Å, As at 2.1 Å", "on_the_relaxed_bare_face": "each element's outermost atom lies at a depth of 0.0 Å for Ba, 0.7 Å for As and 2.6 Å for Zn", "hse06_gap_eV": 1.12, "r2scan_rvv10_gap_without_spin_orbit_coupling_eV": 0.87, "spin_orbit_coupling_included": true, "bare_ionisation_energy_eV": 2.54, "bare_electron_affinity_eV": 1.42}, "film": {"formula": "CuBSe2", "space_group": "I-42d", "lattice_lengths_A": [5.273, 5.273, 9.643], "face": "(110)", "cells_in_the_ending": 1, "outer_planes_before_relaxing": "CuBSe, Se at 0.3 Å, CuBSe at 2.0 Å, Se at 2.2 Å", "on_the_relaxed_bare_face": "each element's outermost atom lies at a depth of 0.0 Å for Se, 0.9 Å for Cu and 1.1 Å for B", "note": "The lattice lengths are the unstrained crystal's, and the bare levels the strained film's.", "hse06_gap_eV": 2.34, "r2scan_rvv10_gap_without_spin_orbit_coupling_eV": 1.66, "spin_orbit_coupling_included": true, "bare_ionisation_energy_eV": 5.48, "bare_electron_affinity_eV": 3.14}, "fit": "4 cells of CuBSe₂(110) on 3 of Ba₂ZnAs₂(110), with [1-11] along [1-13], in 148.2 Å² and 280 atoms; the film is strained by +1.8% and +1.2% in the plane and −0.8% along its normal", "values": {"valence_offset_eV": -1.11, "conduction_offset_eV": 0.12, "work_of_separation_J_per_m2": 0.5, "shortest_distance_across_A": 2.26, "interface_dipole_eV": 1.84, "alignment": "between types I and II, as the two conduction edges are nearly level"}, "standard_errors": {}, "definitions": {"valence_offset_eV": "The film's valence edge less the substrate's.", "conduction_offset_eV": "The film's conduction edge less the substrate's.", "work_of_separation_J_per_m2": "The energy to part the interface into two relaxed slabs, with the film still strained.", "shortest_distance_across_A": "The shortest distance between an atom of the substrate and one of the film.", "interface_dipole_eV": "How far joining raises the film's levels against the substrate's, from where a common vacuum level puts them."}, "search": ["the learned potential PET-MAD, with D3's dispersion, relaxed 32 placings, and has a work of separation of 0.59 J/m² for this one", "Ba₂ZnAs₂ ends, before relaxing and in one cell of its face, in Ba, As at 0.8 Å, Ba at 1.7 Å, As at 2.1 Å", "CuBSe₂ ends, before relaxing and in one cell of its face, in CuBSe, Se at 0.3 Å, CuBSe at 2.0 Å, Se at 2.2 Å"], "other_endings": [], "bonding": "shortest distance across 2.26 Å (Cu–As, the film's atom first); contacts within 1.17 times their covalent radii and 0.7 Å of both atoms' shortest: Cu–As 0.7 per nm² at 2.26 Å, Se–Ba 6.7 per nm² at 3.22–3.75 Å, B–Ba 0.7 per nm² at 3.40 Å, Cu–Ba 0.7 per nm² at 3.43 Å", "structure": {"cell_A": [[-9.814, -7.548, 0.0], [9.814, -7.548, 0.0], [0.0, 0.0, 56.0]], "symbols": "Ba As Ba As Zn Zn As Ba As Ba Ba As Ba As Zn Zn As Ba As Ba Ba As Ba As Zn Zn As Ba As Ba Ba As Ba As Zn Zn As Ba As Ba Ba As Ba As Zn Zn As Ba As Ba Ba As Ba As Zn Zn As Ba As Ba Ba As Ba As Zn Zn As Ba As Ba Ba As Ba As Zn Zn As Ba As Ba Ba As Ba As Zn Zn As Ba As Ba Ba As Ba As Zn Zn As Ba As Ba Ba As Ba As Zn Zn As Ba As Ba Ba As Ba As Zn Zn As Ba As Ba Se Cu B Se Se Cu B Se Se Cu B Se Se Cu B Se Se Cu B Se Se Cu B Se Se Cu B Se Se Cu B Se Se Cu B Se Se Cu B Se Se Cu B Se Se Cu B Se Se Cu B Se Se Cu B Se Se Cu B Se Se Cu B Se Se Cu B Se Se Cu B Se Se Cu B Se Se Cu B Se Se Cu B Se Se Cu B Se Se Cu B Se Se Cu B Se Se Cu B Se Se Cu B Se Se Cu B Se Se Cu B Se Se Cu B Se Se Cu B Se Se Cu B Se Se Cu B Se Se Cu B Se Se Cu B Se Se Cu B Se Se Cu B Se Se Cu B Se Se Cu B Se Se Cu B Se Se Cu B Se", "substrate_atoms": 120, "positions_from_the_learned_potential_A": [[-3.28, -6.32, 6.51], [-0.0, -6.32, 7.18], [-0.0, -3.15, 8.05], [-3.28, -3.87, 8.49], [-1.58, -5.73, 9.1], [1.58, -5.73, 9.1], [-0.0, -0.09, 9.57], [6.54, -8.41, 9.94], [-0.0, -5.03, 10.95], [-3.27, -4.98, 11.75], [0.0, -1.98, 12.44], [6.54, -9.48, 13.27], [-0.0, -6.2, 14.14], [-3.27, -6.91, 14.58], [4.91, -8.82, 15.16], [-1.64, -1.28, 15.16], [-0.0, -3.19, 15.73], [-3.27, -3.89, 16.17], [6.54, -8.17, 17.05], [-0.0, -0.57, 17.88], [0.0, -5.12, 18.56], [-3.27, -5.07, 19.39], [6.54, -9.34, 20.27], [0.0, -2.49, 20.71], [1.64, -4.41, 21.28], [-1.64, -4.41, 21.28], [-0.0, -6.33, 21.86], [-3.27, -7.03, 22.3], [-3.27, -3.76, 23.17], [-0.0, -3.7, 24.0], [6.54, -8.26, 24.69], [0.05, -0.67, 25.53], [-3.28, -4.87, 26.48], [0.07, -5.68, 26.87], [1.7, -7.83, 27.36], [-1.64, -7.52, 27.34], [6.62, -9.47, 27.86], [-0.01, -2.63, 28.41], [-3.27, -6.83, 29.1], [-0.03, -7.08, 30.12], [3.27, -6.32, 6.51], [6.54, -6.32, 7.18], [-3.27, -10.7, 8.05], [3.27, -3.87, 8.49], [4.96, -5.73, 9.1], [-1.69, -13.28, 9.1], [-3.27, -7.64, 9.57], [-6.55, -8.41, 9.94], [-3.27, -12.58, 10.95], [3.27, -4.98, 11.75], [-3.27, -9.53, 12.44], [-6.54, -9.48, 13.27], [6.54, -6.2, 14.14], [3.27, -6.91, 14.58], [1.64, -1.28, 15.16], [-4.91, -8.82, 15.16], [-3.27, -10.74, 15.73], [3.27, -3.89, 16.17], [-6.54, -8.17, 17.05], [-3.27, -8.12, 17.88], [6.54, -5.12, 18.56], [3.27, -5.07, 19.39], [-6.54, -9.34, 20.27], [-3.27, -10.04, 20.71], [-1.64, -11.96, 21.28], [4.91, -4.41, 21.28], [6.54, -6.33, 21.86], [3.27, -7.03, 22.3], [3.27, -3.76, 23.17], [-3.27, -11.25, 24.0], [-6.54, -8.26, 24.69], [-3.26, -8.18, 25.44], [3.33, -5.06, 26.6], [6.61, -5.58, 26.82], [8.17, -7.53, 27.33], [4.61, -8.19, 27.33], [-6.47, -9.49, 27.84], [-3.2, -10.13, 28.42], [3.26, -7.3, 29.16], [6.33, -6.89, 29.84], [-0.0, -13.87, 6.51], [-6.54, -6.32, 7.18], [3.27, -10.7, 8.05], [-0.0, -11.42, 8.49], [1.69, -13.28, 9.1], [-4.97, -5.73, 9.1], [3.27, -7.64, 9.57], [-0.0, -8.41, 9.94], [3.27, -12.58, 10.95], [-0.0, -12.53, 11.75], [3.27, -9.53, 12.44], [-0.0, -9.48, 13.27], [-6.54, -6.2, 14.14], [0.0, -14.45, 14.58], [-1.64, -8.82, 15.16], [1.64, -8.82, 15.16], [3.27, -10.74, 15.73], [0.0, -11.44, 16.17], [0.0, -8.17, 17.05], [3.27, -8.12, 17.88], [-6.54, -5.12, 18.56], [-0.0, -12.61, 19.39], [-0.0, -9.34, 20.27], [3.27, -10.04, 20.71], [-4.91, -4.41, 21.28], [1.64, -11.96, 21.28], [-6.54, -6.33, 21.86], [0.0, -14.58, 22.3], [0.0, -11.3, 23.17], [3.27, -11.25, 24.0], [0.0, -8.26, 24.69], [3.23, -8.21, 25.3], [0.05, -12.46, 26.48], [-6.51, -5.59, 26.84], [-4.89, -7.52, 27.34], [-8.01, -7.52, 27.47], [-0.05, -9.49, 27.92], [3.08, -10.57, 29.17], [0.06, -14.6, 29.15], [-6.18, -7.47, 30.36], [0.18, -7.1, 49.49], [-0.56, -9.13, 48.6], [-0.58, -5.61, 48.53], [-4.53, -7.59, 48.88], [-2.23, -5.55, 47.37], [1.25, -7.26, 47.34], [-3.39, -7.32, 47.18], [-2.23, -9.07, 46.99], [-4.65, -7.15, 45.49], [-0.97, -5.42, 45.33], [-1.0, -9.24, 45.32], [0.21, -7.51, 45.18], [-2.22, -9.41, 43.65], [-3.44, -7.34, 43.49], [1.46, -7.34, 43.48], [-2.23, -5.28, 43.32], [0.23, -7.16, 41.8], [-0.98, -9.22, 41.63], [-0.99, -5.45, 41.64], [-4.68, -7.52, 41.47], [-2.22, -5.63, 39.95], [1.47, -7.34, 39.79], [-3.45, -7.34, 39.78], [-2.23, -9.05, 39.62], [-4.68, -7.16, 38.1], [-0.98, -5.45, 37.93], [-0.99, -9.23, 37.94], [0.23, -7.52, 37.77], [-2.31, -9.39, 36.27], [-3.5, -7.3, 36.0], [1.46, -7.35, 36.11], [-2.24, -5.28, 35.94], [0.19, -7.16, 34.45], [-1.43, -8.97, 34.08], [-0.95, -5.4, 34.29], [-4.82, -7.4, 33.94], [-2.1, -5.77, 32.59], [-3.02, -11.1, 32.78], [-3.03, -7.59, 33.02], [-2.35, -9.05, 31.87], [5.09, -10.87, 49.49], [-5.47, -5.36, 48.6], [4.32, -9.39, 48.53], [0.38, -11.36, 48.88], [2.68, -9.32, 47.37], [-3.66, -3.48, 47.34], [1.52, -11.09, 47.18], [2.67, -12.85, 46.99], [0.26, -10.93, 45.49], [3.94, -9.19, 45.33], [-5.9, -5.47, 45.32], [-4.7, -3.74, 45.18], [-7.13, -5.63, 43.65], [1.47, -11.12, 43.49], [-3.45, -3.57, 43.48], [2.68, -9.05, 43.32], [5.14, -10.94, 41.8], [-5.89, -5.45, 41.63], [3.91, -9.23, 41.64], [0.23, -11.29, 41.47], [2.68, -9.41, 39.95], [-3.44, -3.57, 39.79], [1.46, -11.11, 39.78], [2.68, -12.83, 39.62], [0.23, -10.94, 38.1], [3.92, -9.22, 37.93], [-5.9, -5.45, 37.94], [-4.68, -3.74, 37.77], [-7.14, -5.65, 36.25], [1.55, -11.08, 36.09], [-3.47, -3.58, 36.1], [2.73, -9.0, 35.93], [5.1, -10.91, 34.41], [3.27, -12.47, 34.02], [4.03, -9.11, 34.26], [0.11, -11.04, 34.18], [2.81, -9.4, 32.58], [-0.03, -13.63, 31.2], [1.79, -11.12, 33.09], [2.09, -12.59, 31.83], [-4.72, -10.87, 49.49], [4.34, -5.36, 48.6], [-5.49, -9.39, 48.53], [0.38, -3.81, 48.88], [-7.14, -9.32, 47.37], [-3.66, -11.03, 47.34], [1.52, -3.54, 47.18], [2.67, -5.3, 46.99], [0.26, -3.38, 45.49], [-5.88, -9.19, 45.33], [3.91, -5.47, 45.32], [-4.7, -11.29, 45.18], [2.68, -5.63, 43.65], [1.47, -3.57, 43.49], [-3.45, -11.11, 43.48], [-7.14, -9.05, 43.32], [-4.68, -10.94, 41.8], [3.92, -5.45, 41.63], [-5.9, -9.23, 41.64], [0.23, -3.74, 41.47], [-7.13, -9.41, 39.95], [-3.44, -11.12, 39.79], [1.46, -3.57, 39.78], [2.68, -5.28, 39.62], [0.23, -3.39, 38.1], [-5.89, -9.22, 37.93], [3.91, -5.45, 37.94], [-4.68, -11.29, 37.77], [2.65, -5.63, 36.24], [1.46, -3.54, 36.08], [-3.47, -11.13, 36.11], [-7.12, -9.05, 35.96], [-4.69, -10.94, 34.42], [3.57, -5.24, 34.06], [-5.89, -9.19, 34.26], [0.16, -3.65, 34.05], [-7.13, -9.55, 32.68], [1.9, -7.21, 32.87], [1.88, -3.82, 33.03], [2.57, -5.24, 31.86], [0.18, -14.65, 49.49], [-0.56, -1.58, 48.6], [-0.58, -13.16, 48.53], [5.29, -7.59, 48.88], [-2.23, -13.1, 47.37], [-8.57, -7.26, 47.34], [6.43, -7.32, 47.18], [7.58, -9.07, 46.99], [5.16, -7.15, 45.49], [-0.97, -12.97, 45.33], [-1.0, -1.69, 45.32], [-9.6, -7.51, 45.18], [-2.22, -1.86, 43.65], [6.38, -7.34, 43.49], [-8.35, -7.34, 43.48], [-2.23, -12.83, 43.32], [0.23, -14.71, 41.8], [-0.98, -1.67, 41.63], [-0.99, -13.0, 41.64], [5.13, -7.52, 41.47], [-2.22, -13.18, 39.95], [-8.34, -7.34, 39.79], [6.37, -7.34, 39.78], [7.59, -9.05, 39.62], [5.14, -7.16, 38.1], [-0.98, -13.0, 37.93], [-0.99, -1.68, 37.94], [-9.59, -7.52, 37.77], [-2.25, -1.87, 36.24], [6.4, -7.32, 36.07], [-8.36, -7.36, 36.1], [-2.21, -12.81, 35.96], [0.36, -14.6, 34.38], [-1.28, -1.27, 34.11], [-0.84, -12.9, 34.39], [5.17, -7.38, 33.99], [-1.96, -13.29, 32.64], [-3.13, -3.6, 32.73], [6.98, -7.65, 33.09], [7.58, -9.13, 31.93]], "relaxed_positions_A": [[-3.28, -6.32, 6.51], [-0.0, -6.32, 7.18], [-0.0, -3.15, 8.05], [-3.28, -3.87, 8.49], [-1.58, -5.73, 9.1], [1.58, -5.73, 9.1], [-0.0, -0.09, 9.57], [6.54, -8.41, 9.94], [-0.0, -5.03, 10.95], [-3.27, -4.98, 11.75], [0.0, -1.98, 12.44], [6.54, -9.48, 13.27], [0.0, -6.2, 14.14], [-3.27, -6.91, 14.58], [4.91, -8.82, 15.16], [-1.64, -1.28, 15.16], [0.0, -3.19, 15.73], [-3.27, -3.89, 16.17], [6.54, -8.17, 17.05], [0.0, -0.57, 17.88], [0.0, -5.12, 18.56], [-3.27, -5.07, 19.39], [6.54, -9.34, 20.27], [0.0, -2.49, 20.71], [1.64, -4.41, 21.28], [-1.64, -4.41, 21.28], [0.0, -6.33, 21.86], [-3.27, -7.03, 22.3], [-3.27, -3.76, 23.17], [0.0, -3.7, 24.0], [6.54, -8.26, 24.69], [0.01, -0.68, 25.57], [-3.29, -4.88, 26.51], [0.01, -5.65, 26.9], [1.68, -7.77, 27.35], [-1.64, -7.56, 27.36], [6.54, -9.48, 28.01], [0.01, -2.61, 28.46], [-3.29, -6.96, 29.18], [-0.01, -7.01, 30.07], [3.27, -6.32, 6.51], [6.54, -6.32, 7.18], [-3.27, -10.7, 8.05], [3.27, -3.87, 8.49], [4.96, -5.73, 9.1], [-1.69, -13.28, 9.1], [-3.27, -7.64, 9.57], [-6.55, -8.41, 9.94], [-3.27, -12.58, 10.95], [3.27, -4.98, 11.75], [-3.27, -9.53, 12.44], [-6.54, -9.48, 13.27], [6.54, -6.2, 14.14], [3.27, -6.91, 14.58], [1.64, -1.28, 15.16], [-4.91, -8.82, 15.16], [-3.27, -10.74, 15.73], [3.27, -3.89, 16.17], [-6.54, -8.17, 17.05], [-3.27, -8.12, 17.88], [6.54, -5.12, 18.56], [3.27, -5.07, 19.39], [-6.54, -9.34, 20.27], [-3.27, -10.04, 20.71], [-1.64, -11.96, 21.28], [4.91, -4.41, 21.28], [6.54, -6.33, 21.86], [3.27, -7.03, 22.3], [3.27, -3.76, 23.17], [-3.27, -11.25, 24.0], [-6.54, -8.26, 24.69], [-3.27, -8.22, 25.47], [3.27, -5.01, 26.54], [6.52, -5.64, 26.83], [8.12, -7.57, 27.37], [4.71, -7.92, 27.34], [-6.52, -9.51, 27.88], [-3.23, -10.18, 28.38], [3.22, -7.15, 29.18], [6.31, -6.84, 29.91], [-0.0, -13.87, 6.51], [-6.54, -6.32, 7.18], [3.27, -10.7, 8.05], [-0.0, -11.42, 8.49], [1.69, -13.28, 9.1], [-4.97, -5.73, 9.1], [3.27, -7.64, 9.57], [-0.0, -8.41, 9.94], [3.27, -12.58, 10.95], [0.0, -12.53, 11.75], [3.27, -9.53, 12.44], [0.0, -9.48, 13.27], [-6.54, -6.2, 14.14], [0.0, -14.45, 14.58], [-1.64, -8.82, 15.16], [1.64, -8.82, 15.16], [3.27, -10.74, 15.73], [0.0, -11.44, 16.17], [0.0, -8.17, 17.05], [3.27, -8.12, 17.88], [-6.54, -5.12, 18.56], [0.0, -12.61, 19.39], [0.0, -9.34, 20.27], [3.27, -10.04, 20.71], [-4.91, -4.41, 21.28], [1.64, -11.96, 21.28], [-6.54, -6.33, 21.86], [0.0, -14.58, 22.3], [0.0, -11.3, 23.17], [3.27, -11.25, 24.0], [0.0, -8.26, 24.69], [3.24, -8.24, 25.37], [0.02, -12.47, 26.47], [-6.51, -5.6, 26.9], [-4.9, -7.58, 27.36], [-8.06, -7.53, 27.43], [-0.03, -9.5, 27.94], [3.08, -10.43, 29.01], [0.02, -14.54, 29.16], [-6.32, -7.38, 30.27], [0.21, -7.05, 49.52], [-0.54, -9.09, 48.63], [-0.56, -5.57, 48.56], [-4.5, -7.54, 48.91], [-2.2, -5.5, 47.4], [1.27, -7.21, 47.37], [-3.36, -7.27, 47.21], [-2.21, -9.03, 47.02], [-4.63, -7.11, 45.52], [-0.95, -5.37, 45.36], [-0.97, -9.19, 45.35], [0.24, -7.47, 45.21], [-2.2, -9.36, 43.68], [-3.41, -7.3, 43.51], [1.49, -7.29, 43.51], [-2.2, -5.23, 43.35], [0.26, -7.12, 41.83], [-0.96, -9.18, 41.66], [-0.97, -5.41, 41.67], [-4.66, -7.47, 41.5], [-2.2, -5.59, 39.98], [1.5, -7.3, 39.82], [-3.42, -7.29, 39.81], [-2.2, -9.01, 39.65], [-4.65, -7.12, 38.13], [-0.96, -5.4, 37.96], [-0.97, -9.18, 37.97], [0.25, -7.47, 37.8], [-2.26, -9.35, 36.3], [-3.48, -7.27, 36.02], [1.49, -7.32, 36.13], [-2.21, -5.24, 35.97], [0.22, -7.13, 34.48], [-1.48, -8.94, 34.0], [-0.91, -5.37, 34.31], [-4.77, -7.38, 33.98], [-2.05, -5.74, 32.63], [-2.94, -10.93, 32.8], [-2.92, -7.61, 33.12], [-2.41, -8.92, 31.71], [5.12, -10.83, 49.52], [-5.45, -5.31, 48.63], [4.35, -9.34, 48.56], [0.4, -11.31, 48.91], [2.7, -9.28, 47.4], [-3.64, -3.44, 47.37], [1.55, -11.05, 47.21], [2.7, -12.8, 47.02], [0.28, -10.88, 45.52], [3.96, -9.15, 45.36], [-5.88, -5.42, 45.35], [-4.67, -3.69, 45.21], [-7.11, -5.59, 43.68], [1.5, -11.07, 43.51], [-3.42, -3.52, 43.51], [2.7, -9.01, 43.35], [5.16, -10.89, 41.83], [-5.87, -5.4, 41.66], [3.94, -9.18, 41.67], [0.25, -11.24, 41.5], [2.71, -9.36, 39.98], [-3.41, -3.52, 39.82], [1.49, -11.07, 39.81], [2.7, -12.78, 39.65], [0.26, -10.89, 38.13], [3.95, -9.18, 37.96], [-5.88, -5.41, 37.97], [-4.66, -3.7, 37.8], [-7.1, -5.61, 36.28], [1.55, -11.06, 36.09], [-3.44, -3.56, 36.12], [2.75, -8.98, 35.96], [5.11, -10.88, 34.44], [3.16, -12.36, 34.03], [4.02, -9.08, 34.27], [0.08, -10.98, 34.2], [2.82, -9.36, 32.59], [-0.07, -13.52, 31.18], [1.8, -11.07, 33.11], [2.01, -12.5, 31.77], [-4.7, -10.83, 49.52], [4.37, -5.31, 48.63], [-5.47, -9.34, 48.56], [0.4, -3.77, 48.91], [-7.11, -9.28, 47.4], [-3.64, -10.98, 47.37], [1.55, -3.5, 47.21], [2.7, -5.25, 47.02], [0.28, -3.33, 45.52], [-5.85, -9.15, 45.36], [3.94, -5.42, 45.35], [-4.67, -11.24, 45.21], [2.71, -5.59, 43.68], [1.5, -3.52, 43.51], [-3.42, -11.07, 43.51], [-7.11, -9.01, 43.35], [-4.65, -10.89, 41.83], [3.95, -5.4, 41.66], [-5.88, -9.18, 41.67], [0.25, -3.7, 41.5], [-7.11, -9.36, 39.98], [-3.41, -11.07, 39.82], [1.49, -3.52, 39.81], [2.7, -5.23, 39.65], [0.26, -3.34, 38.13], [-5.87, -9.18, 37.96], [3.94, -5.41, 37.97], [-4.66, -11.24, 37.8], [2.7, -5.59, 36.27], [1.5, -3.51, 36.1], [-3.43, -11.09, 36.14], [-7.1, -9.01, 35.98], [-4.64, -10.89, 34.45], [3.61, -5.21, 34.06], [-5.85, -9.14, 34.28], [0.21, -3.63, 34.08], [-7.06, -9.53, 32.69], [1.93, -7.17, 32.89], [1.96, -3.81, 33.06], [2.64, -5.22, 31.87], [0.21, -14.6, 49.52], [-0.54, -1.54, 48.63], [-0.56, -13.12, 48.56], [5.31, -7.54, 48.91], [-2.2, -13.05, 47.4], [-8.54, -7.21, 47.37], [6.45, -7.27, 47.21], [7.61, -9.03, 47.02], [5.19, -7.11, 45.52], [-0.95, -12.92, 45.36], [-0.97, -1.65, 45.35], [-9.58, -7.47, 45.21], [-2.2, -1.81, 43.68], [6.4, -7.3, 43.51], [-8.33, -7.29, 43.51], [-2.2, -12.78, 43.35], [0.26, -14.66, 41.83], [-0.96, -1.63, 41.66], [-0.97, -12.95, 41.67], [5.16, -7.47, 41.5], [-2.2, -13.13, 39.98], [-8.32, -7.3, 39.82], [6.39, -7.29, 39.81], [7.61, -9.01, 39.65], [5.16, -7.12, 38.13], [-0.96, -12.95, 37.96], [-0.97, -1.63, 37.97], [-9.56, -7.47, 37.8], [-2.2, -1.83, 36.27], [6.42, -7.3, 36.09], [-8.34, -7.31, 36.12], [-2.19, -12.78, 35.99], [0.4, -14.54, 34.39], [-1.28, -1.19, 34.12], [-0.85, -12.84, 34.39], [5.17, -7.35, 34.05], [-1.97, -13.22, 32.66], [-3.04, -3.57, 32.8], [7.01, -7.6, 33.14], [7.58, -9.1, 31.95]], "largest_force_eV_per_A": 0.06}, "notes_on_the_results": {"warnings": ["The joined cell has next to no gap in r²SCAN, so the offsets depend on how the states there are filled.", "The joined cell has rearranged, moving an atom of Cu in CuBSe₂ by 2.4 Å, and another search could end elsewhere."]}, "run_times": ["structure search with the learned potential PET-MAD and D3 (280 atoms): 1,006 s on 16 vCPUs (AMD EPYC).", "r²SCAN+rVV10 potentials and edges of a bulk crystal in our DFT code, 2 runs (8 to 10 atoms): 9 to 11 s each on 16 vCPUs (AMD EPYC).", "HSE06 band edges of a bulk crystal in our DFT code, 2 runs (8 to 10 atoms): 13 to 15 s each on 16 vCPUs (AMD EPYC).", "r²SCAN+rVV10 relaxation of a slab in our DFT code (280 atoms): 2,081 s on 60 vCPUs (Intel Xeon).", "r²SCAN+rVV10 single point of a slab in our DFT code (280 atoms): 461 s on 60 vCPUs (Intel Xeon).", "r²SCAN+rVV10 relaxation of a slab in our DFT code, 2 runs (120 to 160 atoms): 279 to 319 s each on 16 vCPUs (AMD EPYC, Intel Xeon).", "r²SCAN+rVV10 single point of a slab in our DFT code, 2 runs (120 to 160 atoms): 149 to 170 s each on 16 vCPUs (AMD EPYC).", "r²SCAN+rVV10 relaxation of a slab in our DFT code, with no result as it stopped with an error, 2 runs: 626 to 652 s each on 16 vCPUs (AMD EPYC).", "r²SCAN+rVV10 single point of a slab in our DFT code, with no result as it stopped with an error, 2 runs: 1,055 to 1,074 s each on 16 vCPUs (AMD EPYC, Intel Xeon)."]}